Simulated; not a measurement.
{"formula": "CdGaSbSe", "space_group": "R3m", "property": "Seebeck coefficient against doping and temperature", "of": {"carriers": "electrons"}, "method": {"name": "Boltzmann equation at a constant relaxation time, on HSE06's bands with spin–orbit coupling, as our own script fitted them to its levels and r²SCAN's", "program": "The DFT code and BoltzTraP2 26.3.1", "known_error": "In our tests on 16 doped crystals with gaps under 1 eV in r²SCAN, it missed 66 measured coefficients by 20 μV/K in the median, and nine in ten by under 70."}, "notes": ["BoltzTraP2 interpolated the bands from 157 k-points that symmetry leaves distinct, and misses further points near the edges by about 1 meV.", "Each mass is that of one parabolic band with as many electrons and the same conductivity or Seebeck coefficient.", "The values without an axis are for grains of all orientations side by side.", "While one sign of carrier conducts, the coefficient depends on how the relaxation time changes with energy, and not on its length. The second set of values has scattering in proportion to the density of states, which in doped crystals missed measurements by more, nearly always falling short, and sometimes had the wrong sign.", "Doping only moves the Fermi level in the static crystal's bands, which is crude at 10²¹ per cm³. Phonon drag and polarons are left out, and whether the crystal can be so doped or so heated isn't calculated.", "The remaining notes are on the crystal's structure and ground state.", "Without spin–orbit coupling, a narrow gap in r²SCAN+rVV10 of a compound of Sb, Te, Hg or Tl can be too wide as well as too narrow.", "With spin–orbit coupling a gap in r²SCAN+rVV10 is usually too narrow, so it needn't be nearer the real one than the gap without."], "caution": "Some of these results are doubtful; see the notes after them.", "values": {"net_doping_per_cm3": [1e+18, 1e+19, 1e+20, 1e+21], "seebeck_coefficient_microvolt_per_K": {"300 K": [-173, -56, null, null], "600 K": [-263, -109, null, null], "900 K": [-325, -160, null, null]}, "seebeck_coefficient_with_scattering_by_density_of_states_microvolt_per_K": {"300 K": [-120, -19, null, null], "600 K": [-197, -49, null, null], "900 K": [-250, -82, null, null]}, "seebeck_coefficient_by_axis_microvolt_per_K": {"a": {"300 K": [-170, -53, null, null], "600 K": [-259, -104, null, null], "900 K": [-318, -156, null, null]}, "c": {"300 K": [-178, -60, null, null], "600 K": [-271, -116, null, null], "900 K": [-335, -165, null, null]}}, "conductivity_over_relaxation_time_1e18_per_ohm_m_s": {"300 K": [0.33, 2.5, null, null], "600 K": [0.29, 2.4, null, null], "900 K": [0.25, 2.2, null, null]}, "conductivity_over_relaxation_time_by_axis_1e18_per_ohm_m_s": {"a": {"300 K": [0.32, 2.3, null, null], "600 K": [0.27, 2.2, null, null], "900 K": [0.24, 2.0, null, null]}, "c": {"300 K": [0.35, 2.9, null, null], "600 K": [0.32, 2.8, null, null], "900 K": [0.29, 2.6, null, null]}}, "undoped_seebeck_coefficient_microvolt_per_K": {"600 K": -284, "900 K": -220}, "undoped_seebeck_coefficient_with_scattering_by_density_of_states_microvolt_per_K": {"600 K": -598, "900 K": -414}, "undoped_seebeck_coefficient_by_axis_microvolt_per_K": {"a": {"600 K": -132, "900 K": -103}, "c": {"600 K": -690, "900 K": -500}}, "undoped_conductivity_over_relaxation_time_1e18_per_ohm_m_s": {"600 K": 0.0014, "900 K": 0.029}, "undoped_conductivity_over_relaxation_time_by_axis_1e18_per_ohm_m_s": {"a": {"600 K": 0.0016, "900 K": 0.031}, "c": {"600 K": 0.0012, "900 K": 0.026}}, "undoped_carriers_of_each_sign_per_cm3": {"600 K": 3500000000000000.0, "900 K": 8.5e+16}, "fermi_level_above_the_conduction_band_bottom_eV": {"300 K": [0.03, 0.19, null, null], "600 K": [-0.02, 0.17, null, null], "900 K": [-0.09, 0.13, null, null]}, "conductivity_mass_in_electron_masses": {"300 K": [0.085, 0.11, null, null], "600 K": [0.098, 0.12, null, null], "900 K": [0.11, 0.13, null, null]}, "seebeck_mass_in_electron_masses": {"300 K": [0.076, 0.087, null, null], "600 K": [0.082, 0.092, null, null], "900 K": [0.092, 0.1, null, null]}, "highest_power_factor_over_relaxation_time_1e10_W_per_m_K2_s": {"300 K": 1.0, "600 K": 4.0, "900 K": 14}, "doping_at_that_power_factor_per_cm3": {"300 K": 2e+18, "600 K": 8e+19, "900 K": 1e+20}, "seebeck_coefficient_at_that_power_factor_microvolt_per_K": {"300 K": -132, "600 K": -60, "900 K": -105}, "with_a_coefficient_of_at_least_100_microvolt_per_K": {"highest_power_factor_over_relaxation_time_1e10_W_per_m_K2_s": {"600 K": 2.8}, "doping_at_that_power_factor_per_cm3": {"600 K": 7e+18}, "seebeck_coefficient_at_that_power_factor_microvolt_per_K": {"600 K": -131}}, "gap_of_these_bands_eV": 0.74}, "structure": {"cell": {"a": 4.305, "c": 21.238}, "sites": [["Cd", "3a", 0, 0, 0], ["Ga", "3a", 0, 0, 0.4956], ["Sb", "3a", 0, 0, 0.8692], ["Se", "3a", 0, 0, 0.3799]], "relaxed_in": "r²SCAN+rVV10", "starting_structure": "a guess, made by putting other elements into a structure that a learned potential had relaxed, and scaling its cell"}, "ground_state": {"method": "r²SCAN+rVV10", "program": "dft", "energy_above_hull_meV_per_atom": 13, "magnetic_order": "none"}, "notes_on_the_results": {"notes": ["The bands are r²SCAN's, corrected by a fit to HSE06's own levels at 48 k-points. Near the edges the fit misses a point that is left out of it by about 1 meV, on average.", "The bands have a gap of 0.74 eV, against a gap of 0.44 eV in r²SCAN with spin–orbit coupling.", "Within 0.3 eV of their bottom, the conduction bands have minima at Γ (one valley).", "The undoped values hang on the gap, and the coefficient above all on the assumption that electrons and holes have the same relaxation time. At 600 and 900 K they hold only for a perfect crystal, since a real one's defects can outnumber so few carriers. At 300 K the gap is too wide for the sums to give them.", "A null Seebeck coefficient at one doping is where the Fermi level would lie over 0.5 eV beyond the gap, which wasn't calculated.", "The highest power factor is sought among the dopings of 10¹⁷ to 10²¹ per cm³ that give the coefficient the carriers' own sign, and leave the Fermi level within 0.5 eV of the gap. At 600 and 900 K it is still rising at one of those limits. At 600 K its coefficient is under 100 μV/K in size, so the carriers' own conduction of heat would leave a poor thermoelectric."]}, "run_times": {"this_property": ["r²SCAN single point, 2 runs (4 atoms): 6 s (108 k-points) and 8 s (392 k-points) on 4 vCPUs (AMD EPYC).", "r²SCAN single point with band energies, 4 runs (4 atoms, 196 k-points): from 7 s (bands at 21 k-points) to 24 s (bands at 150 k-points) on 4 vCPUs (AMD EPYC), summing to 47 s.", "r²SCAN+SOC single point with band energies, 4 runs (4 atoms, 196 k-points): from 15 s (bands at 10 k-points) to 25 s (bands at 46 k-points) on 4 vCPUs (AMD EPYC), summing to 84 s.", "r²SCAN+SOC single point with band energies (4 atoms, 196 k-points, bands at 62 k-points): 13 s on 16 vCPUs (AMD EPYC).", "Gaussian-process model of a hybrid's correction to the bands, 3 runs: 1 s each on 4 vCPUs (Intel Xeon), summing to 3 s.", "HSE06+SOC single point with band energies, 2 runs (4 atoms, 64 k-points, light settings): 76 s (bands at 17 k-points) and 99 s (bands at 21 k-points) on 16 vCPUs (AMD EPYC).", "BoltzTraP2, band interpolation and Boltzmann transport (4 atoms, 10 bands, 157 irreducible k-points): 13 s on 4 vCPUs (Intel Xeon).", "BoltzTraP2, band interpolation and search for valleys (4 atoms, 10 bands, 157 irreducible k-points): 14 s on 4 vCPUs (Intel Xeon).", "Together these used 62 vCPU-minutes."]}}